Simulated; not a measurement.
{"formula": "MoNi2Rh", "space_group": "Pnma", "property": "Bader charges", "method": {"name": "r²SCAN, with Bader's analysis of the density", "program": "our DFT code", "known_error": "In our tests on over 100 crystals, our DFT code's and VASP's mean charges of an element differed by 0.01 e in the median, and by about 0.3 e at most, in perchlorates, where our DFT code's match a calculation with all the electrons."}, "notes": ["A Bader charge is not an oxidation state: in a salt it's usually smaller, and in an alloy it also counts how the atoms share the space.", "Our own script averages the atoms' charges, and gives any maximum of the density on a bond between two like atoms of a non-metal or metalloid to those atoms.", "Electrons between the atoms, as in an electride, count as an atom's unless the density has a maximum there."], "values": {"mean_charges_e": {"Mo": 0.9, "Ni": -0.17, "Rh": -0.56}, "mean_basin_volumes_Å3": {"Mo": 12.7, "Ni": 11.0, "Rh": 15.1}}, "structure": {"cell": {"a": 9.137, "b": 4.211, "c": 5.171}, "sites": [["Mo", "4c", 0.0771, 0.25, 0.2457], ["Ni", "4c", 0.0821, 0.25, 0.7583], ["Ni", "4c", 0.3364, 0.25, 0.4973], ["Rh", "4c", 0.3311, 0.25, 0.9996]], "relaxed_in": "r²SCAN", "starting_structure": "a guess, made by putting other elements into another crystal's structure, and relaxing or resizing it with learned potentials"}, "ground_state": {"method": "r²SCAN", "program": "our DFT code", "energy_above_hull_meV_per_atom": 0, "magnetic_order": "none"}, "run_times": {"this_property": ["Our DFT code, r²SCAN single point with Bader charges (16 atoms, 448 k-points): 19 s on 16 vCPUs (AMD EPYC)."]}}